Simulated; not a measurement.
{"formula": "LaAu2GaAl4", "space_group": "P4/nmm", "property": "plasma frequency and Fermi velocity", "method": {"name": "r²SCAN", "program": "The DFT code and BoltzTraP2 26.3.1", "known_error": "In our tests on 28 metals, its plasma frequencies missed the measured ones by 13% in the median and were mostly too high, most of all in the magnets Fe and FeSn, at 1.7 and 2.6 times the measured."}, "notes": ["BoltzTraP2 interpolated the bands from 432 irreducible k-points. The sums over the Fermi surface are at 300 K, without spin–orbit coupling. The plasma frequency is Drude's, unscreened. All electrons are taken to have one mean free path λ, which isn't calculated. Correlations that make electrons heavier are left out."], "values": {"plasma_frequency_eV": 4.66, "rms_fermi_velocity_1e5_m_per_s": 8.56, "resistivity_times_mean_free_path_1e-16_ohm_m2": 20.9, "lowest_plasma_frequency_eV": 2.95, "highest_plasma_frequency_eV": 5.31, "resistivity_times_mean_free_path_along_best_axis_1e-16_ohm_m2": 16.6, "resistivity_times_mean_free_path_along_worst_axis_1e-16_ohm_m2": 43.7}, "structure": {"origin_choice": 2, "cell": {"a": 6.125, "c": 8.363}, "sites": [["La", "2a", 0.75, 0.25, 0], ["Au", "2b", 0.75, 0.25, 0.5], ["Au", "2c", 0.25, 0.25, 0.1557], ["Ga", "2c", 0.25, 0.25, 0.8515], ["Al", "8j", 0.0028, 0.0028, 0.3262]], "relaxed_in": "r²SCAN", "starting_structure": "a guess, made by putting other elements into another crystal's structure, and relaxing or resizing it with learned potentials"}, "ground_state": {"method": "r²SCAN", "program": "dft", "energy_above_hull_meV_per_atom": 0, "magnetic_order": "none"}, "notes_on_the_results": {"notes": ["The plasma frequency is 5.31 eV in the ab plane and 2.95 along c, with a root mean square of 4.66. On their own k-mesh, these sums have 0.22 states per eV and atom at the Fermi level.", "The resistivity times λ is 16.6 × 10⁻¹⁶ Ω m² in the ab plane and 43.7 along c, with a harmonic mean of 20.9."]}, "run_times": {"this_property": ["r²SCAN single point with band energies, 7 runs (16 atoms, 150 k-points): from 11 s (bands at 39 k-points) to 27 s (bands at 320 k-points) on 16 vCPUs (AMD EPYC), summing to 2.3 min.", "BoltzTraP2, band interpolation and Boltzmann transport, 4 runs (16 atoms, 8 bands): from 7 s (39 irreducible k-points) to 10 s (180 irreducible k-points) on 4 vCPUs (AMD EPYC), summing to 34 s.", "Together these used 39 vCPU-minutes."]}}